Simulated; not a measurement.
{"film": "amorphous Ga–Zn oxide (Ga:Zn = 2:1)", "defect": "one added F", "series": "Added F atoms in amorphous Ga–Zn oxide (Ga:Zn = 2:1), from site to site", "method": "Plane-wave PAW DFT in our DFT code, at the one k-point (¼, ¼, ¼) and at the film's own fixed lattice. r²SCAN found the structures, with the middle of a smooth cutoff at 330 eV in the searches and then at 540 eV. HSE06, DD-PBE0 and HISS are single points at those structures, at 510 eV. DD-PBE0 has 1/ε∞ = 0.313 of exact exchange, by the film's calculated ε∞, and HISS is a double range-separated hybrid. An even number of electrons was relaxed without spin, and then tested for a lower magnetic state in r²SCAN, but not in the hybrids. \"HSE06, relaxed\" is no single point, but has each structure converged again in HSE06. At each charge DFT relaxed starting structures about the site. Where a first round of those gave a form of the wanted sort, with an even number of electrons, a learned potential proposed more. The lowest form of that sort was taken, which needn't be the lowest in the cell. Where hops were searched, it then settled, step by step, into any lower minimum that it reaches with its charge kept, either over less than 0.2 eV or, if that minimum is no hop away, by a way no higher than its lowest hop. The film wasn't annealed about it. Only the ion F⁻ was searched, between the film's atoms or in the place of an O that it pushes out. The first starts lay within about 3.5 Å of the chosen O, and were followed wherever they relaxed to. A hop moves the defect by over 1.5 Å, or changes which anions are bonded to each other. It keeps its charge all the way, and in r²SCAN has a barrier back of at least 0.15 eV. Ways on which the charge leaves for a band weren't aimed at, and don't count. A move of under 2.5 Å counts only if the ion both loses a metal and gains one. Changing places with an O was hardly searched. A hop may only cross the void that it's in, and leaving that can take several times as much, so the lowest doesn't show how mobile it is. A hop's barrier is r²SCAN's highest saddle over the start, with no zero-point energy or correction for images. Where it has several, those within 0.1 eV of that one were tested too, and some lower ones, as where its prefactor is large. Its rate adds the waiting time over any of them that lengthens the wait by a quarter or more in some method. An untested one may still be the slowest. A rate is along that one way, and counts no time in any minimum but the start. A hop's end may fall further. A single hop may be undone, so these aren't the activation energies of diffusion. Climbing-image nudged elastic bands (NEBs) ran towards the likeliest neighbouring minima. A saddle was sought at each hump, and any that converged was relaxed down both sides, until saddles, or NEBs with no hump, joined the two ends, or a few rounds had run. The lowest hops found are given, with each sort of end in turn. Rates are from harmonic transition-state theory with quantum modes and no thermal expansion, times Skodje and Truhlar's tunnelling factor for a parabolic barrier. A prefactor is one saddle's rate divided by exp(−barrier/kT), so it includes the zero-point energy, which the barrier leaves out. Every method's rate has r²SCAN's prefactor, in which any other mode within 15 cm⁻¹ of zero counts as 15. The modes are the whole cell's, at the lower cutoff. Structures and charges are r²SCAN's. A way that was still unjoined after a few rounds of NEBs was dropped, unless those put it under every joined hop, in which case more were run. In, Ga and Zn count as bonded to O, F or N within 2.65, 2.35 and 2.5 Å, and to Cl within 0.35 more. Two anions are bonded within 2.1 Å, or 2.3 with Cl. A metal's count of O leaves out an added O₂. Its bond to O is broken or made if it passes that length by 0.15 Å on both sides.", "film's_making": "The film is modelled by 8 cubic, periodic and stoichiometric cells of 168 atoms, with no surface and no hydrogen of their own. A learned potential cooled each from a melt, at 10 K/ps from 1,900 to 700 K, at no pressure. r²SCAN relaxed the cells to zero pressure, though a cube keeps a shear stress of about 1 GPa, and aged them: it put a vacancy (neutral, and +2) or a proton at each O, or a hydride beside each metal atom, relaxed, undid that and relaxed again, and kept any form that was over 0.04 eV lower with no O–O or metal–metal bond. A wider search can still find lower ones. A sputtered or ALD film isn't made so, and its structure may differ.", "known_errors": "At 14 sites of seven such defects in two compositions, r²SCAN's search was repeated with about twice the starts and paths. Two, of F and Cl in an O's place, found lower starts and hadn't ended. Of the others' 14 lowest barriers, eight stayed within 0.05 eV, and six fell, by 3 to 23%, so a lower hop is often missed. Converged again in cells four times as large, in r²SCAN at the lower cutoff, 13 barriers moved by 0.06 eV (root mean square; 4% of their mean), and one of them by about 20%. Another, which moves 26 atoms, didn't converge there. At the same structures, 94 r²SCAN barriers, none of them O₂'s, differed in VASP by 0.05 eV (root mean square; 4% of their mean), and the oxide ion's by 9%. Against the RPA at the same structures, 131 barriers of F, Cl, N₂ and the oxide ion differed by 8% in r²SCAN, 4% in HSE06, 5% in DD-PBE0 and 14% in HISS (root mean squares, over their mean of 1.3 eV). These defects' prefactors weren't tested, and nor was the harmonic approximation.", "lab_check": "We know of no measured barrier or rate that is surely this defect's, so these values are unchecked.", "cell": {"atoms": "Ga48 Zn24 O96", "side_Å": 12.8, "film's_density_g/cm³": 5.08}, "site": "cell 4, site 161, an O that was chosen at random, apart from its cell's others", "charges": [{"charge": "−1", "start": {"it_is": "a fluoride ion", "its_anions": [{"atom": "F", "its_metals_(and_how_many_O_each_has)": "Zn at 2.01 Å (4 O), Ga at 2.07 Å (4 O), Zn at 2.20 Å (4 O)", "Bader_charge_e": -0.8}]}, "search": "21 relaxations at neighbouring places, 22 NEBs and 26 saddles, some of which may be the same", "hops": [{"hop": "F moves to another place", "its_move_Å": 2.41, "its_metals": {"kept": "none", "lost": "GaZn2", "gained": "Ga3"}, "saddles_on_the_way": 1, "film's_change": {"furthest_move": "F by 2.41 Å", "move_over_0.5_Å": "1 F and 3 O", "bonds_broken": "1 Ga–O"}, "saddle": {"its_unstable_mode_moves_most": "F", "its_anions": [{"atom": "F", "its_metals_(and_how_many_O_each_has)": "Ga at 1.89 Å (4 O)", "Bader_charge_e": -0.8}], "atoms_within_3.5_Å_of_the_moving_F_xyz": "F 0.00 0.00 0.00; Ga 1.47 -0.95 0.71; O 2.22 0.87 0.52; O 0.39 -2.47 0.02; O -1.90 1.75 -0.17; Ga 1.88 1.75 -1.06; O -2.00 -1.06 1.66; Ga -1.42 -2.42 0.46; Zn -2.10 0.36 -2.00; Ga -1.40 1.97 1.69; O 1.27 0.94 -2.53; O 1.09 -1.21 2.53; Ga -0.63 -0.77 2.93; O -2.35 -1.93 -1.01; Zn 0.76 -0.83 -3.00; O -0.93 0.99 3.21", "imaginary_wavenumber_cm⁻¹": 92}, "end": {"it_is": "a fluoride ion", "its_anions": [{"atom": "F", "its_metals_(and_how_many_O_each_has)": "Ga at 1.95 Å (4 O), Ga at 2.10 Å (4 O), Ga at 2.31 Å (4 O)", "Bader_charge_e": -0.8}]}, "end_over_the_start_eV": {"r²SCAN": 0.06, "HSE06": 0.09, "DD-PBE0": 0.09, "HISS": 0.09, "HSE06, relaxed": 0.09}, "barrier_eV": {"r²SCAN": 0.54, "HSE06": 0.53, "DD-PBE0": 0.54, "HISS": 0.53, "HSE06, relaxed": 0.54}, "barrier's_range_across_methods": {"eV": 0.01, "percent_of_their_mean": 2}, "zero-point_change_eV": -0.02, "rates": {"100 °C": {"prefactor_THz": 42.0, "log10_of_the_rate_per_second": {"r²SCAN": 6.4, "HSE06": 6.4, "DD-PBE0": 6.3, "HISS": 6.4, "HSE06, relaxed": 6.4}, "range_in_decades": 0.1}, "250 °C": {"prefactor_THz": 43.0, "log10_of_the_rate_per_second": {"r²SCAN": 8.5, "HSE06": 8.5, "DD-PBE0": 8.4, "HISS": 8.5, "HSE06, relaxed": 8.5}, "range_in_decades": 0.1}, "400 °C": {"prefactor_THz": 44.0, "log10_of_the_rate_per_second": {"r²SCAN": 9.6, "HSE06": 9.6, "DD-PBE0": 9.6, "HISS": 9.7, "HSE06, relaxed": 9.6}, "range_in_decades": 0.1}}}, {"hop": "F moves to another place", "its_move_Å": 2.43, "its_metals": {"kept": "GaZn", "lost": "Zn", "gained": "Ga"}, "saddles_on_the_way": 2, "film's_change": {"furthest_move": "F by 2.43 Å", "move_over_0.5_Å": "1 F, 5 O, 2 Zn and 1 Ga", "bonds_broken": "2 Ga–O and 3 Zn–O", "bonds_made": "2 Ga–O and 2 Zn–O"}, "saddle": {"its_unstable_mode_moves_most": "F", "its_anions": [{"atom": "F", "its_metals_(and_how_many_O_each_has)": "Ga at 1.90 Å (4 O), Zn at 2.05 Å (4 O), Ga at 2.14 Å (4 O)", "Bader_charge_e": -0.81}], "atoms_within_3.5_Å_of_the_moving_F_xyz": "F 0.00 0.00 0.00; Ga 0.54 -0.48 1.76; Zn 0.03 -0.12 -2.05; Ga 0.47 2.08 0.19; O -0.21 1.44 1.87; O 0.36 1.73 -1.61; O -0.39 -2.12 1.13; O 1.16 -1.60 -1.66; Ga 0.31 -2.75 -0.49; O 2.32 -0.88 1.47; O -1.93 -0.31 -2.29; Zn -2.86 1.08 -1.17; O 2.21 2.30 0.73; Ga -2.22 -2.05 1.48; O -2.60 2.23 0.55", "imaginary_wavenumber_cm⁻¹": 84}, "end": {"it_is": "a fluoride ion", "its_anions": [{"atom": "F", "its_metals_(and_how_many_O_each_has)": "Ga at 2.02 Å (4 O), Ga at 2.10 Å (4 O), Zn at 2.20 Å (4 O)", "Bader_charge_e": -0.82}]}, "end_over_the_start_eV": {"r²SCAN": 0.25, "HSE06": 0.3, "DD-PBE0": 0.31, "HISS": 0.35, "HSE06, relaxed": 0.29}, "barrier_eV": {"r²SCAN": 0.86, "HSE06": 0.88, "DD-PBE0": 0.87, "HISS": 0.85, "HSE06, relaxed": 0.88}, "barrier's_range_across_methods": {"eV": 0.03, "percent_of_their_mean": 3}, "zero-point_change_eV": -0.01, "other_saddles_that_slow_it": [{"over_r²SCAN's_highest_eV": {"r²SCAN": -0.03, "HSE06": -0.02, "DD-PBE0": 0.0, "HISS": 0.01}, "imaginary_wavenumber_cm⁻¹": 108, "zero-point_change_eV": -0.02, "prefactor_THz": {"100 °C": 40.0, "250 °C": 41.0, "400 °C": 41.0}}], "rates": {"100 °C": {"prefactor_THz": 33.0, "log10_of_the_rate_per_second": {"r²SCAN": 1.8, "HSE06": 1.5, "DD-PBE0": 1.5, "HISS": 1.7, "HSE06, relaxed": 1.4}, "range_in_decades": 0.3}, "250 °C": {"prefactor_THz": 36.0, "log10_of_the_rate_per_second": {"r²SCAN": 5.1, "HSE06": 4.9, "DD-PBE0": 4.9, "HISS": 5.0, "HSE06, relaxed": 4.9}, "range_in_decades": 0.3}, "400 °C": {"prefactor_THz": 37.0, "log10_of_the_rate_per_second": {"r²SCAN": 7.0, "HSE06": 6.8, "DD-PBE0": 6.8, "HISS": 6.9, "HSE06, relaxed": 6.8}, "range_in_decades": 0.2}}, "notes": ["Its rates count the other saddle given too, while the barrier and the prefactor beside them are those of r²SCAN's highest alone. A height over it is from single points at both saddles, as the search left them, with spin tested only at a narrow gap. Relaxed HSE06 takes HSE06's."]}], "barriers_of_the_other_hops_that_were_found,_in_r²SCAN_at_the_lower_cutoff_eV": [1.13, 1.2, 1.3, 2.27]}], "note_on_the_runs": "A run of rough relaxations has up to four, with the time of all and the steps of the longest.", "run_times": ["rough r²SCAN relaxations of a search, in our DFT code, 6 runs (169 atoms): 113 to 574 s each on 4 vCPUs (AMD EPYC).", "rough r²SCAN bands, with their saddles and descents, in our DFT code, 22 runs (169 atoms): 386 to 4,535 s each on 4 vCPUs (AMD EPYC, AMD EPYC 9755, Intel Xeon).", "r²SCAN saddle search and single point, in our DFT code, 2 runs (169 atoms): 261 to 321 s each on 8 vCPUs (Intel Xeon 6975P-C).", "single points in HSE06, DD-PBE0, HISS, with the search for lower states, in our DFT code, 4 runs (169 atoms): 38 to 73 s each on one H100.", "HSE06 saddle search and single point, in our DFT code, 2 runs (169 atoms): 26 to 27 s each on one H100.", "r²SCAN relaxation and single point, in our DFT code, 2 runs (169 atoms): 213 to 252 s each on 8 vCPUs (AMD EPYC 9755).", "HSE06 relaxation and single point, in our DFT code, 2 runs (169 atoms): 23 to 24 s each on one H100.", "the whole cell's rough r²SCAN force constants, by finite differences, in our DFT code, 4 runs (169 atoms): 198 to 222 s each on one H100.", "single points in r²SCAN, HSE06, DD-PBE0, HISS, with the search for lower states, in our DFT code, 2 runs (169 atoms): 41 to 42 s each on one H100."]}